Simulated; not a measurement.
{"material": "amorphous Si₆₁Al₃₉ oxynitride with 28% N", "family": "silicate, aluminate and oxynitride glasses", "design": {"Al": 39, "Mg": 0, "Sr": 0, "La": 0, "Y": 0, "Sc": 0, "Ta": 0, "Ti": 0, "nitrogen": 28}, "nominal_atomic_percent": {"Si": 23.61, "Al": 15.1, "O": 44.13, "N": 17.16}, "method": "One small cell of this glass, which a learned potential quenched from the melt. r²SCAN in the DFT code relaxed the atoms without spin, in a cell whose volume the potential had set, and HSE06 was run on the result. A gap lies between a cell's highest filled and lowest empty levels at Γ, so tail and defect states count. The formation energy is from the elements' crystals and O₂ and N₂ molecules, with no correction. The quench is many orders of magnitude faster than any real melt's, and the glass has no hydrogen or pores, so a deposited film may be denser or lighter. This composition may crystallise, unmix or lose nitrogen when it is really melted.", "check_against_measurements": "None of these values has been checked against measurements.", "atoms_in_the_cell": {"Al": 12, "N": 14, "O": 35, "Si": 19}, "shows_crystalline_order": false, "formation_energy_ev_per_atom": -2.394, "r2scan_gap_ev": 4.023, "hse06_gap_ev": 4.948, "relaxation": {"converged": true, "steps": 5, "energy_change_ev": -0.082, "largest_force_left_ev_per_angstrom": 0.017}, "structure_from_the_learned_potential": {"cubic_cell_side_angstrom": 9.977, "positions_angstrom": {"Al": [[0.181, 2.584, 5.442], [5.643, 7.375, 9.945], [8.687, 3.813, 0.679], [2.258, 6.626, 3.774], [2.085, 3.916, 1.717], [8.475, 1.253, 2.957], [8.496, 1.303, 7.891], [2.555, 7.838, 9.303], [4.44, 5.844, 7.279], [9.806, 5.018, 2.896], [0.315, 7.527, 1.566], [6.142, 3.016, 4.708]], "N": [[8.869, 6.355, 5.584], [3.25, 4.62, 0.391], [9.179, 3.572, 6.709], [8.273, 9.029, 4.767], [3.955, 7.394, 3.447], [8.933, 5.136, 9.214], [5.502, 9.275, 4.846], [7.08, 0.513, 6.922], [6.715, 6.825, 3.736], [1.253, 6.601, 0.016], [5.914, 3.959, 3.111], [9.545, 6.885, 3.087], [9.138, 7.97, 0.174], [1.411, 4.218, 8.248]], "O": [[0.214, 7.182, 7.688], [1.862, 7.906, 2.35], [7.652, 0.19, 9.282], [3.896, 7.644, 0.538], [4.979, 1.947, 5.405], [1.722, 6.385, 5.431], [1.829, 2.866, 5.831], [3.02, 6.49, 8.222], [4.943, 0.586, 8.699], [5.972, 8.207, 8.399], [3.829, 4.246, 7.033], [0.29, 3.858, 1.507], [3.516, 9.776, 1.658], [3.48, 0.03, 6.524], [2.67, 2.355, 2.07], [5.223, 1.552, 2.241], [8.658, 9.921, 1.856], [9.341, 3.939, 4.284], [6.559, 8.462, 0.984], [9.884, 1.17, 4.183], [7.767, 2.447, 1.744], [9.05, 2.58, 9.096], [2.842, 2.01, 8.126], [0.705, 8.633, 5.571], [1.754, 5.123, 2.998], [5.818, 3.457, 0.388], [7.268, 1.485, 4.317], [8.053, 5.016, 1.984], [6.928, 4.29, 5.581], [2.472, 9.451, 8.825], [5.342, 5.738, 8.897], [5.664, 5.895, 1.288], [3.251, 0.672, 3.977], [4.935, 6.746, 5.908], [9.71, 0.922, 6.591]], "Si": [[2.529, 3.326, 7.202], [8.326, 7.323, 4.196], [9.695, 9.856, 5.289], [4.919, 4.805, 0.218], [6.956, 0.067, 5.271], [6.592, 5.473, 2.644], [3.468, 8.226, 2.059], [8.488, 4.663, 5.615], [9.682, 3.943, 8.257], [9.658, 6.688, 9.17], [0.414, 7.067, 6.074], [6.301, 9.773, 8.256], [5.272, 7.536, 4.536], [6.135, 2.823, 1.875], [3.419, 0.522, 8.074], [3.633, 1.17, 2.477], [4.278, 0.502, 5.206], [2.212, 5.351, 9.226], [7.983, 9.109, 0.628]]}}, "structure_relaxed_by_dft": {"cubic_cell_side_angstrom": 9.977, "positions_angstrom": {"Al": [[0.187, 2.611, 5.437], [5.638, 7.359, 9.932], [8.699, 3.83, 0.683], [2.237, 6.657, 3.77], [2.119, 3.926, 1.73], [8.46, 1.23, 2.985], [8.472, 1.299, 7.9], [2.542, 7.822, 9.278], [4.433, 5.837, 7.262], [9.844, 5.022, 2.902], [0.322, 7.538, 1.556], [6.12, 3.035, 4.709]], "N": [[8.864, 6.365, 5.586], [3.252, 4.625, 0.381], [9.17, 3.578, 6.703], [8.274, 9.047, 4.764], [3.952, 7.405, 3.433], [8.928, 5.141, 9.218], [5.5, 9.272, 4.862], [7.054, 0.516, 6.933], [6.722, 6.826, 3.731], [1.243, 6.578, 0.023], [5.89, 3.968, 3.099], [9.579, 6.889, 3.095], [9.138, 7.982, 0.172], [1.394, 4.209, 8.246]], "O": [[0.219, 7.17, 7.683], [1.861, 7.953, 2.317], [7.625, 0.191, 9.298], [3.882, 7.637, 0.523], [4.961, 1.954, 5.398], [1.716, 6.377, 5.427], [1.837, 2.861, 5.836], [3.006, 6.471, 8.211], [4.919, 0.559, 8.708], [5.984, 8.193, 8.394], [3.838, 4.228, 7.048], [0.306, 3.854, 1.516], [3.554, 9.792, 1.621], [3.484, 0.034, 6.526], [2.723, 2.368, 2.076], [5.261, 1.531, 2.275], [8.625, 9.899, 1.881], [9.359, 3.954, 4.287], [6.558, 8.432, 0.987], [9.897, 1.169, 4.2], [7.776, 2.442, 1.758], [9.043, 2.589, 9.092], [2.833, 2.011, 8.146], [0.713, 8.636, 5.569], [1.771, 5.145, 2.981], [5.81, 3.438, 0.396], [7.264, 1.494, 4.34], [8.069, 5.028, 1.987], [6.929, 4.311, 5.555], [2.442, 9.438, 8.809], [5.344, 5.726, 8.891], [5.686, 5.886, 1.271], [3.261, 0.647, 3.966], [4.933, 6.736, 5.889], [9.701, 0.91, 6.615]], "Si": [[2.524, 3.316, 7.216], [8.34, 7.324, 4.192], [9.695, 9.86, 5.313], [4.916, 4.794, 0.213], [6.951, 0.068, 5.279], [6.604, 5.474, 2.639], [3.465, 8.243, 2.038], [8.487, 4.676, 5.611], [9.667, 3.951, 8.25], [9.664, 6.696, 9.168], [0.419, 7.067, 6.075], [6.278, 9.766, 8.264], [5.269, 7.54, 4.524], [6.14, 2.818, 1.883], [3.406, 0.52, 8.075], [3.664, 1.169, 2.482], [4.274, 0.506, 5.209], [2.207, 5.339, 9.221], [7.969, 9.103, 0.636]]}}, "run_times": ["a learned potential's quench at 7 K/ps in LAMMPS, 4 melts to a run, 4 runs (398 to 400 atoms): 4,285 to 5,918 s each on 4 vCPUs (AMD EPYC).", "a learned potential's quench of 6 small cells in LAMMPS (80 atoms): 211 s on 4 vCPUs (AMD EPYC).", "r²SCAN relaxation, 6 runs (80 to 83 atoms): 22 to 47 s each on 16 vCPUs (Intel Xeon).", "r²SCAN single point, 6 runs (80 to 83 atoms): 5 to 13 s each on 16 vCPUs (AMD EPYC, Intel Xeon).", "HSE06 single point, 6 runs (80 to 83 atoms): 12 to 34 s each on 16 vCPUs (Intel Xeon)."]}